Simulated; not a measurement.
{"formula": "Zr6SiBi2", "space_group": "P-62m", "property": "orbital make-up of the electronic states", "method": {"name": "r²SCAN, with Löwdin's projections of the states", "program": "our DFT code", "known_error": "In our tests on 61 crystals, our DFT code and VASP agreed within 0.05 eV on a centre and 1 point on a share nine times in ten, but another choice of orbitals often changes a share by 10 to 60% of itself, and typically moves a centre by 0.1 eV, or by 0.3 for an early metal's d and 0.7 for a metal's p."}, "notes": ["Our DFT code projects the states on free atoms' orbitals, made orthogonal by Löwdin's method, and our own script averages over energy, so counts and shares are approximate.", "A shell's centre is the mean energy of the middle 80% of its filled states, over all its element's atoms, and its marks are the means around their 10% and 90% points. Its count includes its share of the bonds, so a formally empty shell has one too.", "Energies are from the Fermi level, and states are counted down to −17 eV. A shell may have gaps between its marks, so its centre is a mean and needn't be a level. Weight in a distant band can pull a mark far out, and the centre too.", "Densities of states are of both spins, and are converged to about 5%, except beside narrow peaks and in dips. Those at the Fermi level are averaged over about 0.1 eV, so beside a steep edge they take in its tail.", "The rest of the states lies in shells that aren't named, such as most elements' outer s, or in no orbital, as between the atoms. Most metals' empty p shells aren't projected on, so their neighbours' counts and shares take in part of that weight.", "These states are calculated without spin–orbit coupling, which would split Bi 6p."], "structure": {"cell": {"a": 7.664, "c": 3.984}, "sites": [["Zr", "3f", 0.3873, 0, 0], ["Zr", "3g", 0.7633, 0, 0.5], ["Si", "1a", 0, 0, 0], ["Bi", "2d", "1/3", "2/3", 0.5]], "relaxed_in": "r²SCAN", "starting_structure": "a guess, made by putting other elements into another crystal's structure, and relaxing or resizing it with learned potentials"}, "values": {"filled_shells": {"Zr 4d": {"electrons_per_atom": 3.2, "centre_eV": -1.98, "lower_mark_eV": -5.0, "upper_mark_eV": -0.7}, "Si 3p": {"electrons_per_atom": 3.0, "centre_eV": -3.24, "lower_mark_eV": -4.6, "upper_mark_eV": -2.1}, "Bi 6s": {"electrons_per_atom": 1.6, "centre_eV": -12.1, "lower_mark_eV": -12.5, "upper_mark_eV": -10.8}, "Bi 6p": {"electrons_per_atom": 3.6, "centre_eV": -3.82, "lower_mark_eV": -5.2, "upper_mark_eV": -2.2}}, "states_at_the_fermi_level_per_eV_per_atom": 0.35, "mean_states_per_eV_per_atom_in_ranges_from_the_fermi_level": {"−1.5 to 0 eV": 0.83, "−0.3 to 0 eV": 0.28, "0 to 0.3 eV": 0.81, "0 to 1.5 eV": 0.8}, "shares_at_the_fermi_level_percent": {"Zr 4d": 88, "Bi 6p": 3, "Si 3p": 2, "the rest": 6}, "states_at_the_fermi_level_per_eV_per_atom_of_its_element": {"Zr 4d": 0.46, "Si 3p": 0.065, "Bi 6s": 0.003, "Bi 6p": 0.047}}, "ground_state": {"method": "r²SCAN", "program": "our DFT code", "energy_above_hull_meV_per_atom": 0, "magnetic_order": "none"}, "notes_on_the_results": {"notes": ["Within 1.5 eV of the Fermi level the density of states, per eV and atom and averaged over about 0.1 eV, is highest (1.82) at −1.45 eV. It stays above half of that from −1.68 to −0.93 eV, which reaches beyond those 1.5 eV. Within 1.5 eV of the Fermi level it is lowest (0.20) at −0.40 eV."]}, "run_times": {"this_property": ["Our DFT code, r²SCAN single point with density of states (9 atoms, 324 k-points, 1,700-point k-mesh for the density of states): 37 s on 16 vCPUs (Intel Xeon)."]}}